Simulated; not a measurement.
{"solid": "NiO", "about": "A crystal that was tested as a rival to conductors in their atomic layer deposition. It may be unstable, or no solid at these temperatures. It was relaxed from a database's structure, with no shaking. No other forms were searched, so this needn't be the lowest or the usual one.", "method": "Plane-wave PAW DFT, with no Hubbard U or spin–orbit coupling. rev-vdW-DF2 made the structures, and the other functionals are single points on those. Each energy had a search for lower electronic states, and is extrapolated to no smearing. optB88-vdW is close kin to rev-vdW-DF2, so their agreement shows little, and RPBE has no dispersion, which leaves layered and molecular crystals strained or unbound. Every functional's thermal terms come from rev-vdW-DF2's harmonic phonons (by phonopy), at a fixed volume, with no electronic, magnetic or configurational entropy. Melting, sublimation and other changes of phase are ignored.", "lab_check": "This sort of solid hasn't been checked against measurements here.", "formation_in_eV_an_atom": {"from": "solid Ni and O₂ as an ideal gas at 1 bar", "static_energy": {"rev-vdW-DF2": -0.748, "r²SCAN+rVV10": -1.255, "optB88-vdW": -0.85, "RPBE": -0.519}, "agreement_on_that": "The methods agree on the sign, and range over 0.74 eV an atom, or 87% of their mean.", "enthalpy_at_298_K": {"rev-vdW-DF2": -0.747, "r²SCAN+rVV10": -1.253, "optB88-vdW": -0.848, "RPBE": -0.518}, "free_energy_at_200_°C": {"rev-vdW-DF2": -0.534, "r²SCAN+rVV10": -1.041, "optB88-vdW": -0.635, "RPBE": -0.305}, "free_energy_at_300_°C": {"rev-vdW-DF2": -0.491, "r²SCAN+rVV10": -0.997, "optB88-vdW": -0.592, "RPBE": -0.262}, "free_energy_at_400_°C": {"rev-vdW-DF2": -0.448, "r²SCAN+rVV10": -0.954, "optB88-vdW": -0.549, "RPBE": -0.219}}, "in_rev-vdW-DF2": {"space_group": "R-3m (166)", "begun_in": "Fm-3m", "volume_in_Å³_an_atom": 9.02, "shortest_distances_in_Å": {"Ni–Ni": 2.936, "Ni–O": 2.082, "O–O": 2.936}, "structure": {"cell": {"a_Å": 2.952, "b_Å": 2.952, "c_Å": 5.077, "alpha": 90.0, "beta": 106.898, "gamma": 120.0}, "fractional_positions": "Ni 0.0000 0.0000 0.0000; O 0.5000 0.2500 0.7500; Ni 0.0000 0.5000 0.5000; O 0.5000 0.7500 0.2500"}, "phonons": {"atoms_in_the_supercell": 60, "highest_in_cm⁻¹_with_no_LO–TO_splitting": 446, "zero_point_energy_in_eV_an_atom": 0.052, "entropy_at_298_K_in_J/K_a_mole_of_formula_units": 42.6}}, "Kohn–Sham_gap_in_eV_on_the_k-mesh,_which_can_miss_the_band_edges_or_a_crossing": {"rev-vdW-DF2": 0.85, "r²SCAN+rVV10": 2.48, "optB88-vdW": 0.97, "RPBE": 1.1}, "moments_in_μB": {"rev-vdW-DF2": {"largest_on_an_atom": 1.31, "net_a_formula_unit": 0.0}, "r²SCAN+rVV10": {"largest_on_an_atom": 1.56, "net_a_formula_unit": 0.0}, "optB88-vdW": {"largest_on_an_atom": 1.33, "net_a_formula_unit": 0.0}, "RPBE": {"largest_on_an_atom": 1.38, "net_a_formula_unit": 0.0}}, "doubts": ["Only collinear magnetic orders that fit this cell were searched. Without a U these functionals describe such a salt's open d shells poorly."], "run_times": ["rev-vdW-DF2 relaxation of a crystal, 2 runs (4 atoms): 6 to 8 s each on 16 vCPUs (AMD EPYC).", "rev-vdW-DF2 single point, with a search for lower electronic states, 2 runs (4 atoms): 8 to 14 s each on 16 vCPUs (AMD EPYC).", "r²SCAN+rVV10 single point, with a search for lower electronic states (4 atoms): 9 s on 16 vCPUs (AMD EPYC).", "optB88-vdW single point, with a search for lower electronic states (4 atoms): 8 s on 16 vCPUs (AMD EPYC).", "RPBE single point, with a search for lower electronic states (4 atoms): 8 s on 16 vCPUs (AMD EPYC).", "rev-vdW-DF2 forces for phonopy's finite displacements, in the DFT code (60 atoms): 75 s on 16 vCPUs (AMD EPYC)."]}